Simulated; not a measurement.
{"formula": "Hf5Mn4Ga", "space_group": "P4/mmm", "property": "magnetocrystalline anisotropy and orbital moments", "method": {"name": "r²SCAN with spin–orbit coupling, in the projected form, by second variation, summed by tetrahedra", "program": "dft", "known_error": "On 20 ferromagnetic metals in our tests, given their measured structures and orders, it had the measured easy direction for 16 and the anisotropy constant within a factor of two for 10, but another order can reverse its sign. r²SCAN has no unique form for spins that can tilt. On 60 random magnets with small cells, in the DFT code but with smearing, older PAW data and coarser k-meshes, the spin–orbit part in its multicollinear form, which we trust less, differed from the projected form's by a median of 21%, and had the other sign for 6. In the projected form, second variation came within 10% of self-consistent runs for 56 of the 58 of those that had both."}, "notes": ["With so heavy an element, second variation can be a third off a self-consistent result.", "The anisotropy is for 0 K, and includes the dipolar energy. We haven't tested the orbital moments against measurements.", "The remaining notes are on the crystal's structure and ground state.", "r²SCAN can give a metal moments that are too large, or that the real one lacks, and can choose the wrong order.", "r²SCAN's large moments on Mn made several metals' volumes over 5% too large in our tests."], "caution": "The crystal's structure or ground state is in some doubt; see the notes after the results.", "values": {"anisotropy_constant_MJ_per_m3": 1.41, "anisotropy_energy_meV_per_magnetic_atom": 0.74, "easy_axis": "c", "direction_is_clear_of_the_k_point_error": true, "orbital_moments_μB": {"spins along c": {"Hf2": -0.035, "Mn1": -0.047, "Mn2": -0.002}, "spins along a": {"Hf2": -0.029, "Mn1": -0.036, "Mn2": -0.01}}}, "structure": {"cell": {"a": 3.216, "c": 16.252}, "sites": [["Hf", "1a", 0, 0, 0], ["Hf", "2g", 0, 0, 0.2087], ["Hf", "2g", 0, 0, 0.394], ["Mn", "2h", 0.5, 0.5, 0.1021], ["Mn", "2h", 0.5, 0.5, 0.3034], ["Ga", "1d", 0.5, 0.5, 0.5]], "relaxed_in": "r²SCAN", "starting_structure": "a guess, made by putting other elements into a known structure and scaling its cell"}, "ground_state": {"method": "r²SCAN", "program": "dft", "energy_above_hull_meV_per_atom": 133, "magnetic_order": "antiferromagnetic"}, "notes_on_the_results": {"notes": ["In the calculated order, spins are parallel out to 3.22 Å, and opposed in all of the Mn1–Mn1 pairs at 3.32 Å and in none at 4.55 Å. An element's sites are numbered as they come in the structure. The real crystal's pattern can be another.", "Spin–orbit coupling is added to the collinear state by second variation. In r²SCAN the spin moments within atomic spheres are Hf2 ±0.20, Mn1 ±3.06 μB.", "The easy axis is c. Spins at right angles to it, along a, cost 0.74 meV per magnetic atom more, so K = 1.41 MJ/m³, to within about 0.23 from the k-points and how they are summed.", "In meV per magnetic atom, the energy along a less that along c is made of +1.04 from spin–orbit coupling in second variation with smearing, −0.22 from removing the smearing and −0.08 from the dipolar fields between the atoms (without a sample's shape). Half the change in each element's spin–orbit energy is Hf +1.00, Mn −0.07, Ga −0.01. That splits what two elements cause together equally between them, and would add up to the first part if second order were exact.", "Orbital moments are means over a site's atoms, projected on orthogonalised (Löwdin) atomic orbitals, in second variation, and positive where parallel to the atom's spin.", "The dipolar part is summed over the spin density of the run without spin–orbit coupling. It leaves out each atom's field on itself, taking an atom to be all the points that lie nearest to it. With touching spheres as the atoms, it would be −0.07 meV per magnetic atom, in place of −0.08.", "In its projected form, r²SCAN sees the spin density only along the direction that is being tested, so a tilt of the spins away from that direction has no exchange field.", "The finest k-mesh has 7,776 points. The directions' energies are summed on it by tetrahedra, which have no smearing but converge more slowly with the k-mesh. The density, the spin and orbital moments and the elements' shares have a Gaussian smearing of 0.1 eV. The PAW data and the cutoff, of 528 eV, are the defaults of the DFT code.", "The remaining notes are on the crystal's structure and ground state.", "Against the structure on which the magnetic orders were first compared, the lowest one's relaxation strains the crystal by up to 2.3% and shifts atoms by up to 0.10 Å."]}, "run_times": {"this_property": ["r²SCAN single point (10 atoms, 288 k-points, spin-polarised): 37 s on 8 vCPUs (Intel Xeon).", "NumPy and SciPy, dipolar sum over the spin density: 6 s on 8 vCPUs (Intel Xeon).", "r²SCAN single point with force-theorem magnetic anisotropy, continued from the converged state, 2 runs (10 atoms, 288 k-points, spin-polarised): 6.1 min (2,304-point k-mesh for the non-self-consistent bands) and 13 min (7,776-point k-mesh for the non-self-consistent bands) on 8 vCPUs (Intel Xeon).", "Together these used 2.6 vCPU-hours."]}}